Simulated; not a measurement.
{"formula": "Ba2YCu5S6", "space_group": "C2/m", "property": "phonon spectrum", "method": {"name": "harmonic phonons by finite displacements in r²SCAN", "program": "The DFT code for the forces and phonopy 4.13 for the interpolation, with our own scripts for the force constants and sums", "known_error": "In our tests of r²SCAN on insulators without moments, the highest optical frequency at Γ, without any longitudinal shift, was typically 1.3% from the measured one (91 crystals) and the entropy at 298 K 1.2% (62), with nine in ten within about 6 and 4%, but one soft polar mode was 30% too low."}, "notes": ["The force constants are from frozen waves at 6 distinct wavevectors, on a superlattice that is at least 8 Å across.", "The LO–TO splitting is from Born charges and ε∞ found by perturbation theory with r²SCAN.", "The optical frequencies at Γ are without the shift of the longitudinal modes.", "On a superlattice under 10 Å across the displacements may be off by 5% or more, since it has few of the long waves on which they rest.", "The sums over the modes are given whether or not the crystal survives to each temperature, and leave out anharmonicity and thermal expansion.", "An instability between the calculated wavevectors could be missed, as could a weak one to a uniform strain.", "The Debye temperature is that of a Debye spectrum with the same mean frequency, and can lie far from the usual one, which rests on the sound waves.", "The dispersion's lines are in the reciprocal axes of the conventional cell, and run from Γ up to the wave that doubles the primitive cell. A point with * is interpolated, which is least sure for the lowest branches, and can make a real mode imaginary. At ζ = 0 the longitudinal modes have their shift for that direction. On a superlattice under 10 Å across, a low mode with * can be off by half or more, as one was in our test of HfVGe.", "Wavevectors q are in the reciprocal axes of the conventional cell.", "The remaining notes are on the crystal's structure and ground state.", "r²SCAN puts Cu's and Ag's filled d levels too high, so such a compound's gap is typically 0.6 to 1.1 eV too narrow, and can close."], "structure": {"cell": {"a": 13.781, "b": 4.022, "c": 10.189, "beta": 91.82}, "sites": [["Ba", "4i", 0.2597, 0, 0.7712], ["Y", "2a", 0, 0, 0], ["Cu", "2d", 0, 0.5, 0.5], ["Cu", "4i", 0.114, 0, 0.4717], ["Cu", "4i", 0.4697, 0, 0.2486], ["S", "4i", 0.0633, 0, 0.2559], ["S", "4i", 0.3498, 0, 0.427], ["S", "4i", 0.3708, 0, 0.0586]], "relaxed_in": "r²SCAN", "starting_structure": "a guess, made by putting other elements into another crystal's structure, and relaxing or resizing it with learned potentials"}, "values": {"has_imaginary_modes": false, "highest_frequency_cm-1": 386, "optical_frequencies_at_gamma_cm-1": [58, 61, 65, 67, 76, 79, 82, 84, 91, 91, 93, 94, 101, 104, 115, 122, 123, 127, 133, 138, 153, 182, 184, 195, 200, 203, 207, 214, 219, 242, 250, 262, 266, 268, 270, 306, 315, 337, 381], "highest_longitudinal_frequency_at_gamma_cm-1": 386, "frequencies_at_zone_boundary_cm-1": {"q = (0, 0, 1/2)": [31, 36, 37, 42, 68, 68, 70, 75, 79, 82, 82, 86, 89, 92, 94, 102, 102, 118, 120, 125, 128, 132, 138, 157, 185, 195, 195, 201, 209, 209, 216, 218, 241, 249, 265, 270, 271, 279, 311, 326, 339, 381], "q = (1, 0, 1/2)": [40, 54, 59, 61, 66, 67, 68, 69, 77, 80, 81, 82, 88, 91, 96, 102, 106, 113, 114, 124, 133, 138, 144, 153, 166, 191, 198, 201, 206, 207, 214, 218, 255, 258, 260, 261, 272, 274, 294, 328, 343, 385], "q = (1, 0, 0)": [43, 49, 53, 61, 62, 64, 70, 74, 76, 79, 81, 83, 89, 91, 94, 101, 104, 113, 120, 128, 132, 138, 144, 159, 161, 188, 198, 201, 202, 205, 215, 217, 253, 253, 261, 261, 274, 281, 309, 315, 341, 385], "q = (1/2, 1/2, 1/2)": [44, 59, 67, 68, 73, 76, 86, 86, 89, 90, 94, 95, 104, 107, 110, 110, 116, 121, 125, 137, 142, 150, 153, 167, 188, 191, 199, 200, 221, 232, 236, 238, 248, 254, 267, 272, 289, 289, 301, 318, 328, 382], "q = (1/2, 1/2, 0)": [44, 61, 68, 68, 73, 76, 86, 86, 88, 89, 95, 97, 104, 106, 109, 111, 116, 119, 126, 138, 141, 152, 153, 166, 186, 192, 198, 201, 223, 232, 237, 240, 247, 251, 266, 273, 289, 293, 300, 317, 328, 382]}, "dispersion_cm-1": {"(ζ, 0, 0)": {"ζ = 0": [0, 0, 0, 58, 61, 65, 68, 78, 79, 82, 84, 91, 93, 94, 94, 101, 106, 115, 123, 124, 131, 138, 148, 153, 182, 186, 195, 200, 203, 213, 214, 219, 250, 258, 266, 268, 270, 270, 308, 315, 337, 386], "ζ = 1/2*": [28, 33, 45, 57, 59, 66, 68, 74, 78, 81, 82, 87, 89, 91, 94, 101, 110, 113, 121, 129, 130, 138, 142, 157, 172, 189, 196, 200, 203, 209, 214, 218, 251, 256, 263, 263, 272, 277, 309, 315, 339, 385], "ζ = 1": [43, 49, 53, 61, 62, 64, 70, 74, 76, 79, 81, 83, 89, 91, 94, 101, 104, 113, 120, 128, 132, 138, 144, 159, 161, 188, 198, 201, 202, 205, 215, 217, 253, 253, 261, 261, 274, 281, 309, 315, 341, 385]}, "(0, ζ, 0)": {"ζ = 0": [0, 0, 0, 58, 61, 65, 67, 76, 79, 82, 84, 91, 91, 94, 94, 101, 104, 115, 122, 123, 127, 133, 139, 153, 182, 184, 200, 203, 207, 214, 219, 242, 246, 250, 262, 266, 268, 284, 306, 315, 337, 381], "ζ = 1/2*": [45, 61, 67, 69, 74, 76, 84, 86, 88, 90, 95, 97, 102, 109, 110, 111, 117, 117, 125, 137, 141, 150, 155, 166, 187, 191, 198, 201, 223, 233, 237, 241, 242, 253, 266, 273, 289, 293, 300, 317, 328, 382], "ζ = 1": [43, 49, 53, 61, 62, 64, 70, 74, 76, 79, 81, 83, 89, 91, 94, 101, 104, 113, 120, 128, 132, 138, 144, 159, 161, 188, 198, 201, 202, 205, 215, 217, 253, 253, 261, 261, 274, 281, 309, 315, 341, 385]}, "(0, 0, ζ)": {"ζ = 0": [0, 0, 0, 58, 61, 65, 68, 77, 79, 82, 84, 91, 93, 94, 94, 101, 111, 115, 123, 123, 128, 134, 138, 157, 182, 195, 200, 202, 203, 213, 214, 219, 242, 250, 266, 268, 270, 278, 315, 327, 337, 381], "ζ = 1/4*": [18, 19, 39, 50, 55, 66, 72, 76, 78, 82, 84, 89, 91, 93, 97, 102, 107, 115, 122, 124, 128, 133, 138, 157, 183, 195, 197, 202, 205, 212, 215, 218, 242, 249, 265, 269, 270, 279, 313, 326, 338, 381], "ζ = 1/2": [31, 36, 37, 42, 68, 68, 70, 75, 79, 82, 82, 86, 89, 92, 94, 102, 102, 118, 120, 125, 128, 132, 138, 157, 185, 195, 195, 201, 209, 209, 216, 218, 241, 249, 265, 270, 271, 279, 311, 326, 339, 381]}}, "density_of_states": {"bin_width_cm-1": 20, "percent_of_modes": [0, 1, 5, 11, 15, 11, 7, 6, 2, 7, 4, 7, 5, 6, 3, 3, 3, 0, 0, 2]}, "mean_frequency_cm-1": 165, "mean_frequency_by_element_cm-1": {"Ba": 86, "Y": 146, "Cu": 119, "S": 233}, "debye_temperature_of_the_mean_frequency_K": 317, "widest_gap_cm-1": 38, "branch_groups": [{"branches": 41, "range_cm-1": [0, 343], "kinetic_energy_percent": {"S": 42, "Cu": 36, "Ba": 15}}, {"branches": 1, "range_cm-1": [381, 386], "kinetic_energy_percent": {"S": 62, "Cu": 38}}], "zero_point_energy_meV_per_atom": 30.7, "vibrational_free_energy_meV_per_atom": {"50 K": 30, "100 K": 25, "200 K": 5, "298 K": -27, "600 K": -166, "1000 K": -411}, "vibrational_entropy_J_per_K_mol_atoms": {"50 K": 4.5, "100 K": 12.9, "200 K": 26.2, "298 K": 35.3, "600 K": 52.1, "1000 K": 64.7}, "isochoric_heat_capacity_J_per_K_mol_atoms": {"50 K": 8.4, "100 K": 16.0, "200 K": 21.7, "298 K": 23.4, "600 K": 24.5, "1000 K": 24.8}, "isochoric_specific_heat_at_298_K_J_per_g_K": 0.374, "mean_on_site_force_constant_N_per_m": {"Ba": 68, "Y": 128, "Cu": 69, "S": 113}, "rms_displacement_along_one_axis_at_298_K_Å": {"Ba": 0.1, "Y": 0.083, "Cu": 0.124, "S": 0.093}, "rms_displacement_along_one_axis_at_0_K_Å": {"Ba": 0.04, "Y": 0.039, "Cu": 0.053, "S": 0.052}, "rms_displacement_by_axis_at_298_K_Å": {"Ba": {"a": 0.102, "b": 0.086, "c": 0.111}, "Y": {"a": 0.088, "b": 0.079, "c": 0.084}, "Cu": {"a": 0.135, "b": 0.12, "c": 0.117}, "S": {"a": 0.096, "b": 0.089, "c": 0.094}}}, "ground_state": {"method": "r²SCAN", "program": "dft", "energy_above_hull_meV_per_atom": 5, "magnetic_order": "none"}, "notes_on_the_results": {"notes": ["The zone's boundary is listed only where a wave doubles the cell. The softest mode there has 48% of its kinetic energy on Ba, 20% on S, 17% on Cu and 14% on Y, and moves the atoms mostly along a."]}, "run_times": {"this_property": ["r²SCAN single point (14 atoms, 96 k-points): 29 s on 4 vCPUs (AMD EPYC).", "r²SCAN single point, 123 runs: from 7 s (14 atoms, 96 k-points) to 39 s (28 atoms, 48 k-points) on 16 vCPUs (AMD EPYC), summing to 49 min.", "r²SCAN DFPT permittivity and Born charges with their ground state (14 atoms, 96 k-points, further k-points of its own for the field's response): 30 s on 16 vCPUs (AMD EPYC).", "phonopy, phonon spectrum and thermal properties from given force constants (14 atoms): 4 s on 4 vCPUs (AMD EPYC).", "phonopy, phonon density of states from given force constants (14 atoms): 3 s on 4 vCPUs (AMD EPYC).", "phonopy, phonon dispersion from given force constants (14 atoms): 1 s on 4 vCPUs (AMD EPYC).", "Together these used 13 vCPU-hours."]}}